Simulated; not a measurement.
{"reaction": "GeCl2I2 + HI → GeClI3 + HCl", "what": "Protolysis in the gas: the I of HI takes the place of Cl on Ge, and that leaves with its H.", "about": "One reaction of two uncharged molecules in the gas. The first is a precursor for atomic layer or chemical vapour deposition, a fragment of one or the product of its earlier exchanges, and the other a co-reactant, etchant, by-product or radical that it may meet. Such reactions run where doses overlap, and are only analogues of those on a surface. The reaction was listed by rule, so the same pair may react faster in another way, and its molecules may never have been made. Each is taken as a monomer, though some, such as BH3 and many of Al's, dimerise. Formulas show which atoms are joined, and no multiple bonds.", "method": {"program": "PySCF 2.15.1, in Gaussian basis sets with density fitting. Elements beyond Kr have scalar-relativistic core potentials, and lighter ones no relativity.", "search": "The learned potential OrbMol-v2 searched each molecule's shapes, conformers and spins. It sought the path from random guesses with the bonds half made, and by drawing the free molecules together, and followed each saddle down on both sides. Isomers of one complex are taken to interconvert freely.", "structures": "The lowest few forms of each molecule and the lowest path's saddles were relaxed in ωB97X-D3(BJ), in def2-TZVP with def2-SVP on C and H. So were that path's intermediates, and the reactants' complex and the deepest one where the potential binds them by over 34 kJ/mol, in one whole spin. That functional also gave the harmonic vibrations (by finite differences), the dipoles, the Mayer bond orders and the Hirshfeld charges, whose free atoms are spherical, spin-restricted Hartree–Fock ones.", "energies": "Single points on those structures in def2-TZVPD, with no counterpoise correction. ωB97M-V is the main method, and each molecule has the spin that is lowest in it. Open shells are unrestricted, and so is a singlet saddle, pair's complex or molecule with a partly filled d shell, where ωB97X-D3(BJ) finds that lower. Those states were tested for stability only in that functional, from which the others start. The d⁰ molecules of Cr, Ru and Os were tested too, unless a doubt says otherwise, but are taken as open shells only where all four functionals prefer that by 8 kJ/mol or more, since exact exchange favours it. Other singlet molecules are restricted and untested. r²SCAN has no exact exchange, and usually puts barriers too low. Spin–orbit coupling is left out, but for the levels of free O, OH and halogen atoms, which are from separate first-order PBE0 runs in our DFT code.", "CCSD(T)": "On restricted Hartree–Fock orbitals with a frozen core, in def2-TZVPP, plus MP2's change on going to def2-QZVPP. It isn't extrapolated to a complete basis. Transition metals' outer s and p shells, and the d shells of Ga to Br and In to I, are correlated in these valence bases with no counterpoise correction, which overbinds their saddles and complexes (by up to 26 kJ/mol, or 39%, in a few tests in MP2).", "thermal_terms": "Ideal gases at 1 bar, of rigid rotors with unscaled harmonic vibrations, each in one conformer. The entropy of modes under about 100 cm⁻¹ is damped by Grimme's formula. All the methods share these terms.", "rates": "Transition-state theory from the free reactants over each saddle, with Eckart's tunnelling. That is in series with their meeting, as hard spheres 5 Å across, and with the products' parting, by detailed balance with such a meeting (or for a single product, with its falling apart at kT/h). They're forward rates, in the limit of high pressure, with any complex in a steady state. An error of 10 kJ/mol changes one eightfold at 300 °C. The shared entropies' error can be tenfold too, and isn't in the spread."}, "known_errors": ["Against measurements on small molecules, ωB97M-V missed three of our five marks. Its reaction enthalpies are off by 7 kJ/mol on average (8%) in 27 cases with no transition metal, which passed, and by 20 (24%) in 14 with one, which missed. Its 16 rates of abstraction are off threefold on average, which passed. Its 12 other rates are off twentyfold, and their changes between like cases by 106%, which missed. The worst are its only two of transition metals: Ti(NMe2)4 with NH3 is ten million times too slow, for no known reason, and Fe(CO)4 with H2, which changes spin, 20,000 times too fast. Its 20 activation energies are off by 7 kJ/mol (42%), which missed. In that order CCSD(T), which lacks that Ti case, is off by 6%, 16%, elevenfold, eightfold and 21%. Four more cases have no calculated rate. Nearly all the rates are of silanes and germanes, and none is of Mo, W, Ru, Rh or Ir, nor of an exchange between centres, a silylation, an addition to an oxo or a transfer of O.", "In 47 random cases with a rate, most of them small, a separate search from other random starts gave one over ten times higher in 1 (2%), by 300,000 times, and over ten times lower in 2.", "DFT refines only the potential's lowest saddle for a stage, unless that fails. "], "molecules": {"GeCl2I2": {"spin": "singlet", "reacting_bonds": ["Ge–Cl 2.12 Å, order 1.08"], "charges_e": ["Ge +0.31"], "dipole_D": 1.12, "symmetry_number": 2}, "HI": {"spin": "singlet", "reacting_bonds": ["H–I 1.61 Å, order 0.99"], "dipole_D": 0.51, "symmetry_number": 1}, "GeClI3": {"spin": "singlet", "reacting_bonds": ["Ge–I 2.46 Å, order 1.09"], "charges_e": ["Ge +0.26"], "dipole_D": 0.88, "symmetry_number": 3}, "HCl": {"spin": "singlet", "reacting_bonds": ["H–Cl 1.28 Å, order 0.99"], "dipole_D": 1.26, "symmetry_number": 1}}, "reaction_enthalpy_at_298_K_kJ_mol": {"ωB97M-V": -7.6, "PW6B95-D3(BJ)": -12.5, "PBE0-D3(BJ)": -13.1, "r²SCAN-D4": -8.0, "CCSD(T)": -12.5, "range": "5.5 kJ/mol, 51% of their mean size", "signs": "agree"}, "of_which_zero_point_kJ_mol": 1.8, "reaction_entropy_at_298_K_J_mol_K": -7.6, "ωB97M-V_reaction_free_energy_at_1_bar_kJ_mol": {"100 °C": -4.5, "200 °C": -3.3, "300 °C": -2.0, "400 °C": -0.7}, "paths": [{"whole_spin": "singlet", "tries": 192, "path": "The lowest found. A lower one may exist.", "stages": [{"saddle_between": "the reactants' complex and the products' complex, by descents in DFT", "imaginary_mode_cm-1": "458i", "enthalpy_over_the_free_reactants_at_298_K_kJ_mol": {"ωB97M-V": 138.8, "PW6B95-D3(BJ)": 121.4, "PBE0-D3(BJ)": 111.9, "r²SCAN-D4": 113.0, "CCSD(T)": 138.0, "range": "26.9 kJ/mol, 22% of their mean size", "signs": "agree"}, "of_which_zero_point_kJ_mol": -1.3, "entropy_at_298_K_J_mol_K": -151.1, "parting": ["Ge–Cl 2.40 Å, order 0.59", "H–I 1.98 Å, order 0.37"], "forming": ["Ge–I 2.85 Å, order 0.63", "H–Cl 1.45 Å, order 0.59"], "charge_on_the_first_reactants_atoms_e": 0.06, "structure_Å": "Cl 0.00 0.00 0.00; Ge 1.45 -1.58 -1.07; Cl 1.29 -0.30 -2.83; I 3.88 -1.35 -0.68; I 0.42 -3.61 -2.01; I 1.12 -2.62 1.56; H 0.19 -0.93 1.10"}]}], "rates": {"°C": [100, 200, 300, 400], "log10_rate_constant_cm3_per_molecule_and_s": {"ωB97M-V": [-33.7, -29.5, -26.7, -24.8], "PW6B95-D3(BJ)": [-31.3, -27.6, -25.1, -23.4], "PBE0-D3(BJ)": [-30.0, -26.5, -24.3, -22.7], "r²SCAN-D4": [-30.1, -26.7, -24.4, -22.8], "CCSD(T)": [-33.6, -29.4, -26.7, -24.7], "range": [3.7, 3.0, 2.4, 2.1]}, "ωB97M-V_log10_chance_per_collision": [-24.1, -19.9, -17.2, -15.2], "ωB97M-V_limited_at_300_°C_by": "a saddle", "ωB97M-V_tunnelling_factor_at_the_highest_saddle": [1.1, 1.1, 1.1, 1.0]}, "run_times": ["search over shapes, conformers and spins, with the learned potential OrbMol-v2, 4 runs (2 to 5 atoms): 7 to 23 s each on 4 vCPUs (AMD EPYC, Intel Xeon).", "ωB97X-D3(BJ) relaxations and vibrations, and single points in four functionals, in PySCF, 2 runs (5 atoms): 351 to 410 s each on 8 vCPUs (AMD EPYC).", "ωB97X-D3(BJ) relaxations and vibrations, and single points in four functionals, in PySCF, 2 runs (2 atoms): 8 to 11 s each on 4 vCPUs (AMD EPYC).", "search for a reaction's path, with the learned potential OrbMol-v2, 2 runs (7 atoms): 77 to 211 s each on 16 vCPUs (AMD EPYC, Intel Xeon).", "ωB97X-D3(BJ) saddle search and vibrations, and single points in four functionals, in PySCF (7 atoms): 1,954 s on 8 vCPUs (AMD EPYC).", "CCSD(T) in a triple-zeta basis, and MP2 in that and a quadruple-zeta one, in PySCF, 3 runs (5 to 7 atoms): 608 to 3,135 s each on 16 vCPUs (AMD EPYC).", "CCSD(T) in a triple-zeta basis, and MP2 in that and a quadruple-zeta one, in PySCF, 2 runs (2 atoms): 4 to 5 s each on 4 vCPUs (AMD EPYC)."]}